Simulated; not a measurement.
{"formula": "FrK4Cl5", "space_group": "Immm", "property": "Bader charges", "method": {"name": "r²SCAN+rVV10, with Bader's analysis of the density", "program": "our DFT code", "known_error": "In our tests on over 100 crystals, our DFT code's and VASP's mean charges of an element differed by 0.01 e in the median, and by about 0.3 e at most, in perchlorates, where our DFT code's match a calculation with all the electrons."}, "notes": ["A Bader charge is not an oxidation state: in a salt it's usually smaller, and in an alloy it also counts how the atoms share the space.", "Our own script averages the atoms' charges, and gives any maximum of the density on a bond between two like atoms of a non-metal or metalloid to those atoms.", "The values leave out spin–orbit coupling.", "The remaining notes are on the crystal's structure and ground state.", "Nearly all the compounds of Fr from which the hull is built are copies of like elements' compounds, so a missing competing phase is likelier than usual.", "The gap of a halide in r²SCAN+rVV10 is typically 25 to 35% too narrow, by our tests.", "With spin–orbit coupling a gap in r²SCAN+rVV10 is usually too narrow, so it needn't be nearer the real one than the gap without."], "structure": {"cell": {"a": 4.483, "b": 6.515, "c": 22.828}, "sites": [["Fr", "2a", 0, 0, 0], ["K", "4i", 0, 0, 0.207], ["K", "4i", 0, 0, 0.3971], ["Cl", "2d", 0.5, 0, 0.5], ["Cl", "4j", 0.5, 0, 0.1152], ["Cl", "4j", 0.5, 0, 0.3026]], "relaxed_in": "r²SCAN+rVV10", "starting_structure": "a guess, made by putting other elements into another crystal's structure, with its cell estimated from like compounds, by learned potentials and a fit to DFT's volumes"}, "values": {"mean_charges_e": {"Fr": 0.85, "K": 0.86, "Cl": -0.86}, "mean_basin_volumes_Å3": {"Fr": 41.8, "K": 22.3, "Cl": 40.0}}, "ground_state": {"method": "r²SCAN+rVV10", "program": "our DFT code", "energy_above_hull_meV_per_atom": 37, "magnetic_order": "none"}, "run_times": {"this_property": ["Our DFT code, r²SCAN+rVV10 single point with Bader charges (10 atoms, 120 k-points): 24 s on 4 vCPUs (AMD EPYC)."]}}